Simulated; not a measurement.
{"material": "Pm-3m Mg₃NF₃(100) on Pnma MoO₃(100)", "family": "junctions of semiconductors and insulators", "design": {"substrate": "MoO3", "film": "Mg3NF3", "fit": 1}, "method": "One abrupt interface between two stoichiometric slabs in vacuum, at 0 K, with the film strained to the substrate. Indices are on the axes of each space group's standard setting. Each crystal was relaxed beforehand in r²SCAN+rVV10 in VASP. The learned potential PET-MAD ranked its faces and endings, and with D3 chose the arrangement, and but for magnetic metals and some other magnets set the film's thinning and inner displacements and each slab's far face, which DFT holds as they are. r²SCAN+rVV10 in our DFT code (PAW, 480 eV, dipole correction) relaxed up to 6 Å on each side of the interface, and the same atoms of each slab alone, for up to three pairs of endings. The values are those of the pair with the highest work of separation less the cost of its two cuts, which is the potential's less what the bare slabs gain in DFT. Band edges are those of the unstrained bulk crystals in HSE06, plus any spin–orbit shift from r²SCAN in VASP, lined up by the atoms' potentials in each slab's middle, and followed to the interface along any field there.", "check_against_measurements": {"summary": "The valence offsets were compared with published measurements on 103 pairs, whatever face was measured, and the conduction offsets on 40, many of them derived from measured gaps. They were 0.91 and 0.93 eV off (root mean square). Half of the valence offsets were within 0.38 eV, but 19 missed by over 1 eV, and the worst by 3.9 eV. Sorted afterwards, those with a face that is said to be made neutral by a partly filled plane, or with a warning of a field, did no better than predicting no change, and those with a gap of over 6 eV were about 1.2 eV off. The work and the dipole are unchecked. About a fifth of the library was added after this comparison: most of its magnets, ordered alloys and semimetals, every crystal of over 24 atoms, and those with Pr, Nd or a noble gas.", "properties": {"valence offset": {"bar": "missed, with a mean error in a change of 0.92 eV, against a bar of 0.35 and 1.76 for predicting no change", "least_change_taken_as_resolved": "0.95 eV"}, "conduction offset": {"bar": "missed, with a mean error in a change of 0.70 eV, against a bar of 0.35 and 1.42 for predicting no change", "least_change_taken_as_resolved": "0.95 eV"}}}, "warnings": ["Nothing tests how far the two crystals would react in time, or whether this interface could be grown. Other faces, endings or oxygen contents can give very different values."], "caution": "Some of these results are doubtful; see the notes after them.", "substrate": {"formula": "MoO3", "space_group": "Pnma", "lattice_lengths_A": [13.616, 3.687, 3.901], "face": "(100)", "cells_in_the_ending": 1, "outer_planes_before_relaxing": "O, MoO at 1.8 Å, O at 2.2 Å", "on_the_relaxed_bare_face": "each element's outermost atom lies at a depth of 0.0 Å for O and 1.7 Å for Mo", "hse06_gap_eV": 3.2, "r2scan_rvv10_gap_without_spin_orbit_coupling_eV": 2.25, "spin_orbit_coupling_included": true, "bare_ionisation_energy_eV": 9.53, "bare_electron_affinity_eV": 6.32}, "film": {"formula": "Mg3NF3", "space_group": "Pm-3m", "lattice_lengths_A": [4.181, 4.181, 4.181], "face": "(100)", "cells_in_the_ending": 1, "outer_planes_before_relaxing": "Mg₂NF, MgF₂ at 2.1 Å", "on_the_relaxed_bare_face": "each element's outermost atom lies at a depth of 0.0 Å for F, 0.2 Å for Mg and 0.2 Å for N", "note": "The lattice lengths are the unstrained crystal's, and the bare levels the strained film's.", "hse06_gap_eV": 5.48, "r2scan_rvv10_gap_without_spin_orbit_coupling_eV": 4.52, "spin_orbit_coupling_included": false, "bare_ionisation_energy_eV": 6.1, "bare_electron_affinity_eV": 0.62}, "fit": "4 cells of Mg₃NF₃(100) on 5 of MoO₃(100), with [001] along [02-1], in 71.9 Å² and 260 atoms; the film is strained by +4.3% and −1.4% in the plane and −0.5% along its normal", "values": {"valence_offset_eV": 1.96, "conduction_offset_eV": 4.24, "work_of_separation_J_per_m2": 0.47, "shortest_distance_across_A": 2.14, "interface_dipole_eV": -1.46, "alignment": "staggered (type II), with the lower conduction edge in MoO₃ and the higher valence edge in Mg₃NF₃"}, "standard_errors": {"work_of_separation_J_per_m2": 0.02, "valence_offset_eV": 0.12, "conduction_offset_eV": 0.12, "interface_dipole_eV": 0.29, "shortest_distance_across_A": 0.02}, "definitions": {"valence_offset_eV": "The film's valence edge less the substrate's.", "conduction_offset_eV": "The film's conduction edge less the substrate's.", "work_of_separation_J_per_m2": "The energy to part the interface into two relaxed slabs, with the film still strained.", "shortest_distance_across_A": "The shortest distance between an atom of the substrate and one of the film.", "interface_dipole_eV": "How far joining raises the film's levels against the substrate's, from where a common vacuum level puts them.", "standard_errors": "Rough allowances for tied endings, a field in a slab, charge in r²SCAN's bands or a semimetal's gap on the k-mesh. They aren't statistical, and leave out the method's own error."}, "search": ["the learned potential PET-MAD, with D3's dispersion, relaxed 32 placings of 2 pairs of endings, and has a work of separation of 0.73 J/m² for this one", "MoO₃ ends, before relaxing and in one cell of its face, in O, MoO at 1.8 Å, O at 2.2 Å", "Mg₃NF₃ ends, before relaxing and in one cell of its face, in Mg₂NF, MgF₂ at 2.1 Å"], "other_endings": ["in the same DFT with Mg₃NF₃ ending in MgF₂, Mg₂NF at 2.1 Å, which ranks 0.03 J/m² behind: valence offset +2.20 eV, conduction offset +4.48 eV, dipole −2.04 eV and work of separation 0.43 J/m², with a bare ionisation energy of 5.29 eV for Mg₃NF₃ and Mg–O nearest across (its joined cell's furthest atom, of O, moved 0.40 Å; less sure, for a field in a slab)", "another pair of endings ties with the first, in this ranking or in the potential's alone, so its values could have come first"], "bonding": "shortest distance across 2.14 Å (Mg–O, the film's atom first); contacts within 1.17 times their covalent radii and 0.7 Å of both atoms' shortest: Mg–O 5.6 per nm² at 2.14–2.28 Å", "structure": {"cell_A": [[-7.374, 3.901, 0.0], [-3.687, -7.803, 0.0], [0.0, 0.0, 56.0]], "symbols": "O Mo O O O O Mo O O Mo O O O O Mo O O Mo O O O O Mo O O Mo O O O O Mo O O Mo O O O O Mo O O Mo O O O O Mo O O Mo O O O O Mo O O Mo O O O O Mo O O Mo O O O O Mo O O Mo O O O O Mo O O Mo O O O O Mo O O Mo O O O O Mo O O Mo O O O O Mo O O Mo O O O O Mo O O Mo O O O O Mo O Mg F F Mg Mg N F Mg F F Mg Mg N F Mg F F Mg Mg N F Mg F F Mg Mg N F Mg F F Mg Mg N F Mg F F Mg Mg N F Mg F F Mg Mg N F Mg F F Mg Mg N F Mg F F Mg Mg N F Mg F F Mg Mg N F Mg F F Mg Mg N F Mg F F Mg Mg N F Mg F F Mg Mg N F Mg F F Mg Mg N F Mg F F Mg Mg N F Mg F F Mg Mg N F Mg F F Mg Mg N F Mg F F Mg Mg N F Mg F F Mg Mg N F Mg F F Mg Mg N F", "substrate_atoms": 120, "positions_from_the_learned_potential_A": [[-6.45, -3.79, 7.48], [-6.45, -3.62, 9.14], [-6.46, -1.89, 9.35], [-4.61, -3.92, 9.68], [-6.46, 0.0, 11.51], [-4.61, -2.02, 11.81], [-4.61, -0.29, 12.04], [-4.61, -0.13, 13.71], [-6.45, -2.08, 14.3], [-6.45, -2.25, 15.97], [-6.45, -0.08, 16.19], [-4.61, -1.95, 16.5], [-6.45, -1.95, 18.32], [-4.61, -3.82, 18.63], [-4.61, -1.65, 18.85], [-4.61, -1.82, 20.51], [-6.45, -3.77, 21.11], [-6.46, -3.61, 22.77], [-6.46, -1.88, 23.02], [-4.6, -3.88, 23.38], [-6.45, -0.01, 25.31], [-4.61, -1.99, 25.45], [-4.57, -0.27, 25.64], [-4.3, -0.09, 27.32], [-6.45, 0.11, 7.48], [-6.45, 0.28, 9.14], [-6.46, 2.02, 9.35], [-4.61, -0.02, 9.68], [-10.14, -3.9, 11.51], [-4.61, 1.88, 11.81], [-8.3, -4.19, 12.04], [-8.3, -4.04, 13.71], [-6.45, 1.82, 14.3], [-6.45, 1.65, 15.97], [-10.14, -3.98, 16.19], [-4.61, 1.95, 16.5], [-6.45, 1.95, 18.32], [-4.61, 0.08, 18.63], [-4.61, 2.25, 18.85], [-4.61, 2.08, 20.51], [-6.45, 0.13, 21.11], [-6.46, 0.28, 22.76], [-6.45, 2.02, 23.02], [-4.61, -0.01, 23.36], [-10.13, -3.9, 25.13], [-4.6, 1.85, 25.38], [-8.3, -4.23, 25.64], [-8.34, -4.21, 27.34], [-2.77, -3.79, 7.48], [-2.77, -3.62, 9.14], [-2.77, -1.89, 9.35], [-8.3, -0.02, 9.68], [-2.77, 0.0, 11.51], [-8.3, 1.88, 11.81], [-0.92, -0.29, 12.04], [-0.92, -0.13, 13.71], [-2.77, -2.08, 14.3], [-2.77, -2.25, 15.97], [-2.77, -0.08, 16.19], [-8.3, 1.95, 16.5], [-2.77, -1.95, 18.32], [-8.3, 0.08, 18.63], [-0.92, -1.65, 18.85], [-0.92, -1.82, 20.51], [-2.77, -3.77, 21.11], [-2.75, -3.61, 22.76], [-2.75, -1.88, 23.01], [-8.3, 0.01, 23.36], [-2.73, 0.0, 25.1], [-8.28, 1.92, 25.7], [-0.91, -0.24, 25.66], [-0.87, 0.2, 27.31], [-2.77, 0.11, 7.48], [-2.77, 0.28, 9.14], [-6.46, -5.79, 9.35], [-0.93, -0.02, 9.68], [-6.46, -3.9, 11.51], [-4.61, -5.92, 11.81], [-4.61, -4.19, 12.04], [-4.61, -4.04, 13.71], [-6.45, -5.99, 14.3], [-6.45, -6.15, 15.97], [-6.45, -3.98, 16.19], [-4.61, -5.85, 16.5], [-6.45, -5.85, 18.32], [-0.92, 0.08, 18.63], [-4.61, -5.55, 18.85], [-4.61, -5.72, 20.51], [-2.77, 0.13, 21.11], [-2.76, 0.29, 22.77], [-6.44, -5.78, 23.0], [-0.91, -0.01, 23.37], [-6.5, -3.89, 25.1], [-4.61, -5.86, 25.41], [-4.63, -4.14, 25.63], [-4.9, -3.94, 27.31], [-10.14, -3.79, 7.48], [-10.14, -3.62, 9.14], [-2.77, -5.79, 9.35], [-8.3, -3.92, 9.68], [-2.77, -3.9, 11.51], [-8.3, -2.02, 11.81], [-8.3, -0.29, 12.04], [-8.3, -0.13, 13.71], [-10.14, -2.08, 14.3], [-10.14, -2.25, 15.97], [-2.77, -3.98, 16.19], [-8.3, -1.95, 16.5], [-2.77, -5.85, 18.32], [-8.3, -3.82, 18.63], [-8.3, -1.65, 18.85], [-8.3, -1.82, 20.51], [-10.14, -3.77, 21.11], [-10.14, -3.61, 22.77], [-2.77, -5.78, 23.02], [-8.3, -3.91, 23.31], [-2.75, -3.88, 25.31], [-8.31, -2.05, 25.54], [-8.29, -0.33, 25.78], [-8.29, -0.23, 27.47], [-3.66, -4.84, 48.43], [-9.19, -1.91, 48.52], [-4.58, -6.78, 48.48], [-4.58, -6.78, 46.42], [-9.19, -1.91, 46.42], [-3.66, -4.83, 46.39], [-10.11, -3.86, 46.38], [-3.66, -4.83, 44.32], [-9.19, -1.91, 44.32], [-4.58, -6.78, 44.31], [-4.58, -6.78, 42.23], [-9.18, -1.91, 42.23], [-3.65, -4.83, 42.23], [-10.11, -3.86, 42.23], [-3.65, -4.83, 40.15], [-9.18, -1.91, 40.15], [-4.58, -6.78, 40.15], [-4.58, -6.78, 38.07], [-9.18, -1.91, 38.07], [-3.65, -4.83, 38.07], [-10.11, -3.86, 38.07], [-3.65, -4.83, 35.99], [-9.18, -1.91, 35.99], [-4.58, -6.78, 35.99], [-4.58, -6.79, 33.9], [-9.19, -1.91, 33.86], [-3.65, -4.84, 33.92], [-10.11, -3.86, 33.94], [-3.75, -4.9, 31.79], [-9.2, -1.96, 31.83], [-4.62, -6.78, 31.87], [-4.58, -6.83, 29.41], [-9.16, -1.88, 29.71], [-3.65, -4.86, 29.73], [-10.12, -3.86, 29.57], [-7.35, -2.89, 48.43], [-5.5, -3.86, 48.52], [-8.27, -4.83, 48.48], [-8.27, -4.83, 46.42], [-5.5, -3.86, 46.42], [-7.35, -2.88, 46.39], [-6.42, -5.81, 46.38], [-7.34, -2.88, 44.32], [-5.5, -3.86, 44.32], [-8.27, -4.83, 44.31], [-8.26, -4.83, 42.23], [-5.5, -3.86, 42.23], [-7.34, -2.88, 42.23], [-6.42, -5.81, 42.23], [-7.34, -2.88, 40.15], [-5.5, -3.86, 40.15], [-8.26, -4.83, 40.15], [-8.26, -4.83, 38.07], [-5.5, -3.86, 38.07], [-7.34, -2.88, 38.07], [-6.42, -5.81, 38.07], [-7.34, -2.88, 35.99], [-5.5, -3.86, 35.99], [-8.26, -4.83, 35.99], [-8.26, -4.83, 33.9], [-5.5, -3.86, 33.89], [-7.34, -2.88, 33.92], [-6.42, -5.81, 33.97], [-7.32, -2.98, 31.78], [-5.51, -3.9, 31.88], [-8.24, -4.84, 31.86], [-8.28, -4.81, 29.45], [-5.47, -3.85, 29.36], [-7.32, -2.87, 29.73], [-6.43, -5.83, 29.25], [-1.82, -0.94, 48.43], [-7.35, 1.99, 48.52], [-2.74, -2.88, 48.48], [-2.74, -2.88, 46.42], [-7.35, 1.99, 46.42], [-1.82, -0.93, 46.39], [-8.27, 0.04, 46.38], [-1.81, -0.93, 44.32], [-7.34, 1.99, 44.32], [-2.74, -2.88, 44.31], [-2.73, -2.88, 42.23], [-7.34, 1.99, 42.23], [-1.81, -0.93, 42.23], [-8.26, 0.04, 42.23], [-1.81, -0.93, 40.15], [-7.34, 1.99, 40.15], [-2.73, -2.88, 40.15], [-2.73, -2.88, 38.07], [-7.34, 1.99, 38.07], [-1.81, -0.93, 38.07], [-8.26, 0.04, 38.07], [-1.81, -0.93, 35.99], [-7.34, 1.99, 35.99], [-2.73, -2.88, 35.99], [-2.74, -2.88, 33.86], [-7.35, 1.99, 33.86], [-1.81, -0.93, 33.92], [-8.26, 0.04, 33.9], [-1.85, -0.83, 31.8], [-7.33, 2.05, 31.84], [-2.81, -2.86, 31.85], [-2.75, -2.9, 29.82], [-7.37, 1.98, 29.76], [-1.85, -0.95, 29.74], [-8.27, 0.06, 30.0], [-5.5, 1.02, 48.43], [-3.66, 0.04, 48.52], [-6.42, -0.93, 48.48], [-6.42, -0.93, 46.42], [-3.66, 0.04, 46.42], [-5.5, 1.02, 46.39], [-4.58, -1.91, 46.38], [-5.5, 1.02, 44.32], [-3.66, 0.04, 44.32], [-6.42, -0.93, 44.31], [-6.42, -0.93, 42.23], [-3.65, 0.04, 42.23], [-5.5, 1.02, 42.23], [-4.58, -1.91, 42.23], [-5.5, 1.02, 40.15], [-3.65, 0.04, 40.15], [-6.42, -0.93, 40.15], [-6.42, -0.93, 38.07], [-3.65, 0.04, 38.07], [-5.5, 1.02, 38.07], [-4.58, -1.91, 38.07], [-5.5, 1.02, 35.99], [-3.65, 0.04, 35.99], [-6.42, -0.93, 35.99], [-6.42, -0.93, 33.86], [-3.66, 0.04, 33.9], [-5.5, 1.02, 33.92], [-4.58, -1.91, 33.96], [-5.41, 1.07, 31.79], [-3.65, 0.08, 31.88], [-6.36, -0.96, 31.85], [-6.43, -0.92, 29.79], [-3.7, 0.02, 29.37], [-5.52, 1.04, 29.73], [-4.58, -1.92, 29.51]], "relaxed_positions_A": [[-6.45, -3.79, 7.48], [-6.45, -3.62, 9.14], [-6.46, -1.89, 9.35], [-4.61, -3.92, 9.68], [-6.46, 0.0, 11.51], [-4.61, -2.02, 11.81], [-4.61, -0.29, 12.04], [-4.61, -0.13, 13.71], [-6.45, -2.08, 14.3], [-6.45, -2.25, 15.97], [-6.45, -0.08, 16.19], [-4.61, -1.95, 16.5], [-6.45, -1.95, 18.32], [-4.61, -3.82, 18.63], [-4.61, -1.65, 18.85], [-4.61, -1.82, 20.51], [-6.45, -3.77, 21.11], [-6.46, -3.6, 22.77], [-6.46, -1.86, 22.99], [-4.61, -3.86, 23.34], [-6.46, -0.01, 25.19], [-4.62, -1.98, 25.45], [-4.57, -0.23, 25.63], [-4.31, -0.06, 27.31], [-6.45, 0.11, 7.48], [-6.45, 0.28, 9.14], [-6.46, 2.02, 9.35], [-4.61, -0.02, 9.68], [-10.14, -3.9, 11.51], [-4.61, 1.88, 11.81], [-8.3, -4.19, 12.04], [-8.3, -4.04, 13.71], [-6.45, 1.82, 14.3], [-6.45, 1.65, 15.97], [-10.14, -3.98, 16.19], [-4.61, 1.95, 16.5], [-6.45, 1.95, 18.32], [-4.61, 0.08, 18.63], [-4.61, 2.25, 18.85], [-4.61, 2.08, 20.51], [-6.45, 0.13, 21.11], [-6.46, 0.29, 22.77], [-6.45, 2.03, 23.0], [-4.61, 0.01, 23.33], [-10.13, -3.9, 25.1], [-4.6, 1.87, 25.36], [-8.3, -4.19, 25.64], [-8.35, -4.21, 27.34], [-2.77, -3.79, 7.48], [-2.77, -3.62, 9.14], [-2.77, -1.89, 9.35], [-8.3, -0.02, 9.68], [-2.77, 0.0, 11.51], [-8.3, 1.88, 11.81], [-0.92, -0.29, 12.04], [-0.92, -0.13, 13.71], [-2.77, -2.08, 14.3], [-2.77, -2.25, 15.97], [-2.77, -0.08, 16.19], [-8.3, 1.95, 16.5], [-2.77, -1.95, 18.32], [-8.3, 0.08, 18.63], [-0.92, -1.65, 18.85], [-0.92, -1.82, 20.51], [-2.77, -3.77, 21.11], [-2.76, -3.61, 22.77], [-2.75, -1.87, 22.99], [-8.29, 0.03, 23.35], [-2.73, -0.01, 25.08], [-8.27, 1.93, 25.65], [-0.9, -0.21, 25.66], [-0.85, 0.18, 27.32], [-2.77, 0.11, 7.48], [-2.77, 0.28, 9.14], [-6.46, -5.79, 9.35], [-0.93, -0.02, 9.68], [-6.46, -3.9, 11.51], [-4.61, -5.92, 11.81], [-4.61, -4.19, 12.04], [-4.61, -4.04, 13.71], [-6.45, -5.99, 14.3], [-6.45, -6.15, 15.97], [-6.45, -3.98, 16.19], [-4.61, -5.85, 16.5], [-6.45, -5.85, 18.32], [-0.92, 0.08, 18.63], [-4.61, -5.55, 18.85], [-4.61, -5.72, 20.51], [-2.77, 0.13, 21.11], [-2.76, 0.3, 22.77], [-6.44, -5.77, 22.99], [-0.91, 0.01, 23.34], [-6.49, -3.9, 25.07], [-4.61, -5.85, 25.42], [-4.64, -4.11, 25.62], [-4.89, -3.94, 27.31], [-10.14, -3.79, 7.48], [-10.14, -3.62, 9.14], [-2.77, -5.79, 9.35], [-8.3, -3.92, 9.68], [-2.77, -3.9, 11.51], [-8.3, -2.02, 11.81], [-8.3, -0.29, 12.04], [-8.3, -0.13, 13.71], [-10.14, -2.08, 14.3], [-10.14, -2.25, 15.97], [-2.77, -3.98, 16.19], [-8.3, -1.95, 16.5], [-2.77, -5.85, 18.32], [-8.3, -3.82, 18.63], [-8.3, -1.65, 18.85], [-8.3, -1.82, 20.51], [-10.14, -3.77, 21.11], [-10.14, -3.6, 22.77], [-2.77, -5.76, 23.0], [-8.3, -3.89, 23.29], [-2.76, -3.88, 25.19], [-8.31, -2.04, 25.52], [-8.29, -0.28, 25.7], [-8.3, -0.16, 27.38], [-3.67, -4.85, 48.36], [-9.2, -1.92, 48.45], [-4.59, -6.79, 48.4], [-4.59, -6.8, 46.34], [-9.2, -1.92, 46.34], [-3.67, -4.84, 46.32], [-10.12, -3.87, 46.3], [-3.67, -4.84, 44.24], [-9.2, -1.92, 44.24], [-4.59, -6.79, 44.24], [-4.59, -6.79, 42.16], [-9.19, -1.92, 42.16], [-3.66, -4.84, 42.16], [-10.12, -3.87, 42.16], [-3.66, -4.84, 40.08], [-9.19, -1.92, 40.08], [-4.59, -6.79, 40.08], [-4.59, -6.79, 38.0], [-9.19, -1.92, 38.0], [-3.66, -4.84, 38.0], [-10.12, -3.87, 38.0], [-3.66, -4.84, 35.92], [-9.19, -1.92, 35.92], [-4.59, -6.79, 35.92], [-4.59, -6.8, 33.84], [-9.19, -1.92, 33.81], [-3.67, -4.85, 33.83], [-10.12, -3.87, 33.84], [-3.74, -4.89, 31.75], [-9.21, -1.97, 31.75], [-4.62, -6.79, 31.72], [-4.58, -6.83, 29.45], [-9.17, -1.9, 29.69], [-3.65, -4.87, 29.66], [-10.12, -3.87, 29.54], [-7.36, -2.9, 48.36], [-5.51, -3.87, 48.45], [-8.28, -4.84, 48.4], [-8.28, -4.84, 46.34], [-5.51, -3.87, 46.34], [-7.35, -2.89, 46.32], [-6.43, -5.82, 46.3], [-7.35, -2.89, 44.24], [-5.51, -3.87, 44.24], [-8.28, -4.84, 44.24], [-8.27, -4.84, 42.16], [-5.51, -3.87, 42.16], [-7.35, -2.89, 42.16], [-6.43, -5.82, 42.16], [-7.35, -2.89, 40.08], [-5.51, -3.87, 40.08], [-8.27, -4.84, 40.08], [-8.27, -4.84, 38.0], [-5.51, -3.87, 38.0], [-7.35, -2.89, 38.0], [-6.43, -5.82, 38.0], [-7.35, -2.89, 35.92], [-5.51, -3.87, 35.92], [-8.27, -4.84, 35.92], [-8.27, -4.84, 33.84], [-5.5, -3.87, 33.84], [-7.35, -2.9, 33.83], [-6.43, -5.82, 33.85], [-7.32, -2.96, 31.75], [-5.51, -3.9, 31.75], [-8.24, -4.85, 31.72], [-8.28, -4.82, 29.48], [-5.48, -3.86, 29.36], [-7.32, -2.87, 29.67], [-6.43, -5.83, 29.23], [-1.83, -0.95, 48.36], [-7.36, 1.98, 48.45], [-2.75, -2.89, 48.4], [-2.75, -2.89, 46.34], [-7.36, 1.98, 46.34], [-1.82, -0.94, 46.32], [-8.28, 0.03, 46.3], [-1.82, -0.94, 44.24], [-7.35, 1.98, 44.24], [-2.75, -2.89, 44.24], [-2.74, -2.89, 42.16], [-7.35, 1.98, 42.16], [-1.82, -0.94, 42.16], [-8.27, 0.03, 42.16], [-1.82, -0.94, 40.08], [-7.35, 1.98, 40.08], [-2.74, -2.89, 40.08], [-2.74, -2.89, 38.0], [-7.35, 1.98, 38.0], [-1.82, -0.94, 38.0], [-8.27, 0.03, 38.0], [-1.82, -0.94, 35.92], [-7.35, 1.98, 35.92], [-2.74, -2.89, 35.92], [-2.74, -2.89, 33.82], [-7.35, 1.99, 33.82], [-1.82, -0.94, 33.83], [-8.27, 0.03, 33.81], [-1.85, -0.87, 31.75], [-7.34, 2.04, 31.75], [-2.8, -2.87, 31.76], [-2.74, -2.91, 29.75], [-7.37, 1.97, 29.7], [-1.85, -0.97, 29.67], [-8.27, 0.04, 29.91], [-5.51, 1.0, 48.36], [-3.67, 0.03, 48.45], [-6.43, -0.94, 48.4], [-6.43, -0.94, 46.34], [-3.67, 0.03, 46.34], [-5.51, 1.01, 46.32], [-4.59, -1.92, 46.3], [-5.51, 1.01, 44.24], [-3.67, 0.03, 44.24], [-6.43, -0.94, 44.24], [-6.43, -0.94, 42.16], [-3.66, 0.03, 42.16], [-5.51, 1.01, 42.16], [-4.59, -1.92, 42.16], [-5.51, 1.01, 40.08], [-3.66, 0.03, 40.08], [-6.43, -0.94, 40.08], [-6.43, -0.94, 38.0], [-3.66, 0.03, 38.0], [-5.51, 1.01, 38.0], [-4.59, -1.92, 38.0], [-5.51, 1.01, 35.92], [-3.66, 0.03, 35.92], [-6.43, -0.94, 35.92], [-6.43, -0.94, 33.82], [-3.67, 0.03, 33.84], [-5.51, 1.02, 33.83], [-4.59, -1.92, 33.85], [-5.44, 1.05, 31.75], [-3.66, 0.06, 31.75], [-6.37, -0.97, 31.77], [-6.43, -0.93, 29.74], [-3.7, 0.02, 29.37], [-5.53, 1.02, 29.67], [-4.59, -1.93, 29.48]], "largest_force_eV_per_A": 0.075}, "notes_on_the_results": {"warnings": ["The joined cell has next to no gap in r²SCAN, so the offsets depend on how the states there are filled."]}, "run_times": ["structure search with the learned potential PET-MAD and D3 (260 atoms): 747 s on 16 vCPUs (AMD EPYC).", "r²SCAN+rVV10 potentials and edges of a bulk crystal in our DFT code, 2 runs (7 to 16 atoms): 6 to 17 s each on 16 vCPUs (AMD EPYC, Intel Xeon).", "HSE06 band edges of a bulk crystal in our DFT code, 2 runs (7 to 16 atoms): 4 to 13 s each on 16 vCPUs (Intel Xeon).", "r²SCAN+rVV10 relaxation of a slab in our DFT code, 5 runs (120 to 260 atoms): 76 to 3,123 s each on 16 vCPUs (Intel Xeon).", "r²SCAN+rVV10 single point of a slab in our DFT code, 2 runs (260 atoms): 566 to 636 s each on 60 vCPUs (Intel Xeon).", "r²SCAN+rVV10 single point of a slab in our DFT code, 3 runs (120 to 140 atoms): 190 to 206 s each on 16 vCPUs (Intel Xeon)."]}